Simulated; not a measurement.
{"material": "I4/mcm Ta₂Ni(101) on P2₁/c La₂SiO₅(10-1)", "family": "metals on semiconductors and insulators", "design": {"substrate": "La2SiO5", "film": "Ta2Ni", "fit": 1}, "method": "One abrupt interface between two stoichiometric slabs in vacuum, at 0 K, with the film strained to the substrate. Indices are on the axes of each space group's standard setting. Each crystal was relaxed beforehand in r²SCAN+rVV10 in VASP. The learned potential PET-MAD ranked its faces and endings, and with D3 chose the arrangement, and but for magnetic metals and some other magnets set the film's thinning and inner displacements and each slab's far face, which DFT holds as they are. r²SCAN+rVV10 in our DFT code (PAW, 480 eV, dipole correction) relaxed up to 6 Å on each side of the interface, and the same atoms of each slab alone, for up to three pairs of endings. The values are those of the pair with the highest work of separation less the cost of its two cuts, which is the potential's less what the bare slabs gain in DFT. Band edges are those of the unstrained bulk crystals in HSE06, plus any spin–orbit shift from r²SCAN in VASP, lined up by the atoms' potentials in each slab's middle, and followed to the interface along any field there.", "check_against_measurements": {"summary": "The barriers were compared with published measurements on 249 pairs, whatever face was measured and with a pair's two barriers related by its measured gap, and were 0.45 eV off for electrons and 0.53 for holes (root mean square), with the largest misses on wide gaps. Their differences between two substrates under one metal beat predicting none, though for electrons only narrowly without the gaps of over 5 eV, but those between two metals on one substrate didn't: they were 0.44 eV off against 0.38, though 70% of those measured at 0.2 eV or more had the right sign. The works were compared with those of 62 pairs, mostly from liquid drops on ceramics or glass and then raised by 28% (the median by which the solid metals' calculated surface energies exceed their liquids' measured surface tensions), and were 0.76 J/m² too high on average, most of all on nitrides, SiC and diamond, and their differences were worse than predicting none (1.04 against 0.54 J/m²). The dipole is unchecked. Where two metals' barriers were calculated to differ by 0.65 eV or more, the measured difference was typically a third of that, so a ranking of metals is the calculation's, and may not hold in real contacts. The 25 electron barriers that were calculated at 0.6 eV or less, with 1.5 eV or more for holes, were 0.5 eV too low on average. About a fifth of the library was added after this comparison: most of its magnets, ordered alloys and semimetals, every crystal of over 24 atoms, and those with Pr, Nd or a noble gas. Eleven electron barriers with those metals, seven of them Cr's, were then 0.77 eV off, or 0.43 without Cr on BN, which was 2.2 eV too low. Three more were stopped unfinished.", "properties": {"electron barrier": {"bar": "missed, with an error in a change of substrate of 0.63 eV, against a bar of 0.40 and 1.31 for predicting no change", "least_change_taken_as_resolved": "0.65 eV"}, "hole barrier": {"bar": "missed, with an error in a change of substrate of 0.80 eV, against a bar of 0.40 and 1.71 for predicting no change", "least_change_taken_as_resolved": "0.8 eV"}}, "failed": {"a barrier's change between two metals on one substrate": "an error of 0.44 eV, against a bar of 0.40 and 0.38 for predicting no change", "work of separation": "an error in a change of 1.04 J/m², against a bar of 0.45 and 0.54 for predicting no change"}}, "known_limit": "Against measurements of liquid metals on crystals with a gap, this method's works of separation did worse than predicting no change. They are those of ideal, clean faces, and can be many times the measured ones, above all on diamond, SiC and nitrides.", "warnings": ["Only those faces of La₂SiO₅ that have small cells were tried, so it may have one of lower energy.", "Nothing tests how far the two crystals would react in time, or whether this interface could be grown. Other faces, endings or oxygen contents can give very different values."], "substrate": {"formula": "La2SiO5", "space_group": "P2_1/c", "lattice_lengths_A": [9.279, 7.502, 7.012], "face": "(10-1)", "cells_in_the_ending": 1, "outer_planes_before_relaxing": "O₂, O₃ at 0.4 Å, La₂Si at 1.0 Å, La₂Si at 1.3 Å", "on_the_relaxed_bare_face": "each element's outermost atom lies at a depth of 0.0 Å for O, 0.9 Å for La and 1.0 Å for Si", "hse06_gap_eV": 6.24, "r2scan_rvv10_gap_without_spin_orbit_coupling_eV": 5.07, "spin_orbit_coupling_included": true, "bare_ionisation_energy_eV": 6.97, "bare_electron_affinity_eV": 0.73}, "film": {"formula": "Ta2Ni", "space_group": "I4/mcm", "lattice_lengths_A": [6.167, 6.167, 4.831], "face": "(101)", "cells_in_the_ending": 1, "outer_planes_before_relaxing": "Ta, Ni at 0.3 Å, Ta at 0.7 Å, Ta at 1.9 Å", "on_the_relaxed_bare_face": "each element's outermost atom lies at a depth of 0.0 Å for Ta and 0.1 Å for Ni", "note": "The lattice lengths are the unstrained crystal's, and the bare levels the strained film's.", "bare_work_function_eV": 4.44}, "fit": "6 cells of Ta₂Ni(101) on 2 of La₂SiO₅(10-1), with [3-1-3] along [111], in 145.3 Å² and 318 atoms; the film is strained by +0.9% and −0.7% in the plane and +0.0% along its normal", "values": {"electron_barrier_eV": 1.92, "hole_barrier_eV": 4.32, "work_of_separation_J_per_m2": 1.64, "shortest_distance_across_A": 2.01, "interface_dipole_eV": 1.8}, "standard_errors": {}, "definitions": {"electron_barrier_eV": "The substrate's conduction edge less the Fermi level.", "hole_barrier_eV": "The Fermi level less the substrate's valence edge.", "work_of_separation_J_per_m2": "The energy to part the interface into two relaxed slabs, with the film still strained.", "shortest_distance_across_A": "The shortest distance between an atom of the substrate and one of the film.", "interface_dipole_eV": "How far joining raises the film's levels against the substrate's, from where a common vacuum level puts them."}, "search": ["the learned potential PET-MAD, with D3's dispersion, relaxed 96 placings of 3 pairs of endings, and has a work of separation of 1.81 J/m² for this one", "La₂SiO₅ ends, before relaxing and in one cell of its face, in O₂, O₃ at 0.4 Å, La₂Si at 1.0 Å, La₂Si at 1.3 Å", "Ta₂Ni ends, before relaxing and in one cell of its face, in Ta, Ni at 0.3 Å, Ta at 0.7 Å, Ta at 1.9 Å"], "other_endings": ["in the same DFT with Ta₂Ni ending in Ta, Ta at 1.2 Å, Ni at 1.6 Å, Ta at 1.9 Å, which ranks 0.24 J/m² behind: electron barrier 2.07 eV, hole barrier 4.17 eV, dipole +0.65 eV and work of separation 1.64 J/m², with a bare work function of 3.45 eV for Ta₂Ni and Ta–O nearest across (its joined cell's furthest atom, of Ta, moved 0.61 Å)", "in the same DFT with Ta₂Ni ending in Ni, Ta at 0.3 Å, Ta at 1.6 Å, Ni at 1.9 Å, which ranks 0.35 J/m² behind: electron barrier 2.20 eV, hole barrier 4.04 eV, dipole +1.05 eV and work of separation 1.53 J/m², with a bare work function of 3.98 eV for Ta₂Ni and Ni–O nearest across (its joined cell's furthest atom, of O, moved 0.60 Å)"], "bonding": "shortest distance across 2.01 Å (Ta–O, the film's atom first); contacts within 1.17 times their covalent radii and 0.7 Å of both atoms' shortest: Ta–O 6.9 per nm² at 2.01–2.49 Å, Ni–O 0.7 per nm² at 2.13 Å, Ni–La 4.1 per nm² at 3.03–3.72 Å, Ta–La 2.8 per nm² at 3.20–3.71 Å", "structure": {"cell_A": [[7.502, 9.682, 0.0], [-7.502, 9.682, 0.0], [0.0, 0.0, 44.8]], "symbols": "O O O O O La La Si Si La La O O O O O O O O O O La La Si Si La La O O O O O O O O O O La La Si Si La La O O O O O O O O O O La La Si Si La La O O O O O O O O O O La La Si Si La La O O O O O O O O O O La La Si Si La La O O O O O O O O O O La La Si Si La La O O O O O O O O O O La La Si Si La La O O O O O O O O O O La La Si Si La La O O O O O O O O O O La La Si Si La La O O O O O O O O O O La La Si Si La La O O O O O O O O O O La La Si Si La La O O O O O Ta Ni Ta Ta Ni Ta Ta Ni Ta Ta Ni Ta Ta Ni Ta Ta Ni Ta Ta Ni Ta Ta Ni Ta Ta Ni Ta Ta Ni Ta Ta Ni Ta Ta Ni Ta Ta Ni Ta Ta Ni Ta Ta Ni Ta Ta Ni Ta Ta Ni Ta Ta Ni Ta Ta Ni Ta Ta Ni Ta Ta Ni Ta Ta Ni Ta Ta Ni Ta Ta Ni Ta Ta Ni Ta Ta Ni Ta Ta Ni Ta Ta Ni Ta Ta Ni Ta Ta Ni Ta Ta Ni Ta Ta Ni Ta Ta Ni Ta Ta Ni Ta Ta Ni Ta Ta Ni Ta Ta Ni Ta Ta Ni Ta Ta Ni Ta Ta Ni Ta Ta Ni Ta Ta Ni Ta", "substrate_atoms": 192, "positions_from_the_learned_potential_A": [[0.63, 5.78, 6.73], [-3.57, 12.01, 7.0], [2.77, 9.48, 7.16], [-1.84, 14.14, 7.28], [6.58, 9.47, 7.38], [2.7, 4.43, 7.57], [0.91, 8.07, 7.65], [-0.51, 14.91, 7.77], [-4.39, 10.9, 7.86], [4.74, 8.19, 8.06], [-1.31, 11.77, 8.05], [2.89, 6.65, 8.35], [-5.67, 11.68, 8.46], [-0.93, 16.27, 8.62], [0.35, 4.16, 8.68], [-3.24, 10.45, 8.98], [3.22, 4.27, 9.85], [-0.32, 10.56, 10.15], [0.99, 8.15, 10.15], [-1.89, 12.68, 10.32], [4.7, 7.98, 10.41], [1.1, 2.95, 10.66], [2.81, 6.58, 10.79], [-3.17, 13.41, 10.94], [0.56, 9.49, 11.01], [-0.93, 16.3, 11.15], [-2.6, 10.26, 11.28], [0.97, 5.25, 11.56], [-5.66, 10.23, 11.65], [-2.76, 14.76, 11.77], [-4.03, 12.35, 11.84], [-0.53, 18.6, 12.1], [0.53, 2.81, 13.04], [4.03, 9.06, 13.3], [2.76, 6.65, 13.37], [-1.86, 11.17, 13.5], [-0.95, 16.17, 13.59], [-4.91, 11.18, 13.87], [0.94, 5.1, 13.99], [-0.58, 11.94, 14.12], [3.17, 8.0, 14.21], [-2.82, 14.84, 14.34], [6.35, 8.77, 14.45], [2.8, 3.77, 14.74], [1.89, 8.77, 14.82], [-0.99, 13.29, 14.96], [0.28, 1.21, 15.03], [4.28, 7.45, 15.29], [-4.28, 11.03, 16.23], [-0.28, 17.27, 16.48], [0.99, 5.19, 16.55], [-1.89, 9.71, 16.69], [-2.8, 14.71, 16.77], [-6.35, 9.71, 17.06], [2.82, 3.64, 17.17], [-3.17, 10.48, 17.31], [0.58, 6.54, 17.39], [-0.94, 13.38, 17.53], [4.91, 7.3, 17.64], [0.95, 2.31, 17.93], [1.86, 7.31, 18.01], [-2.76, 11.83, 18.14], [3.47, 9.42, 18.21], [-0.53, 15.67, 18.47], [0.53, 9.56, 19.41], [3.98, 6.13, 19.7], [2.68, 3.76, 19.78], [5.69, 8.17, 19.86], [-1.02, 13.25, 19.97], [2.58, 8.3, 20.28], [0.89, 2.14, 20.33], [6.94, 8.97, 20.47], [3.09, 5.11, 20.6], [-2.88, 11.92, 20.68], [-1.23, 15.51, 20.8], [-4.8, 10.53, 21.18], [1.84, 5.91, 21.21], [-1.0, 10.44, 21.31], [0.28, 8.09, 21.52], [-3.31, 14.21, 21.69], [3.21, 8.28, 22.65], [-0.02, 14.41, 22.63], [0.61, 1.99, 23.0], [-1.93, 16.56, 22.98], [-2.92, 11.71, 23.08], [0.97, 6.89, 23.6], [-4.81, 10.43, 23.61], [4.27, 7.51, 23.62], [0.57, 3.39, 23.85], [-1.04, 10.46, 23.87], [-2.91, 13.93, 24.06], [0.85, 9.16, 24.52], [2.11, 3.46, 24.42], [4.59, 8.61, 24.82], [3.29, 6.38, 24.32], [-0.73, 12.86, 24.51], [0.63, 15.47, 6.73], [3.93, 12.01, 7.0], [-4.74, 9.48, 7.16], [-1.84, 4.46, 7.28], [-0.92, 9.47, 7.38], [2.7, 14.11, 7.57], [0.91, 17.75, 7.65], [-0.51, 5.23, 7.77], [3.11, 10.9, 7.86], [-2.77, 8.19, 8.06], [-1.31, 2.09, 8.05], [-4.62, 6.65, 8.35], [1.83, 11.68, 8.46], [-0.93, 6.59, 8.62], [0.35, 13.84, 8.68], [4.26, 10.45, 8.98], [3.22, 13.95, 9.85], [-0.32, 0.87, 10.15], [0.99, 17.84, 10.15], [-1.89, 2.99, 10.32], [-2.8, 7.98, 10.41], [1.1, 12.64, 10.66], [-4.69, 6.58, 10.79], [4.33, 13.41, 10.94], [-6.94, 9.49, 11.01], [-0.93, 6.62, 11.15], [4.9, 10.26, 11.28], [0.97, 14.93, 11.56], [1.84, 10.23, 11.65], [-2.76, 5.08, 11.77], [3.47, 12.35, 11.84], [-0.53, 8.92, 12.1], [0.53, 12.5, 13.04], [-3.47, 9.06, 13.3], [-4.74, 6.65, 13.37], [5.65, 11.17, 13.5], [-0.95, 6.49, 13.59], [2.6, 11.18, 13.87], [0.94, 14.78, 13.99], [-0.58, 2.26, 14.12], [-4.34, 8.0, 14.21], [-2.82, 5.16, 14.34], [-1.15, 8.77, 14.45], [2.8, 13.45, 14.74], [-5.61, 8.77, 14.82], [-0.99, 3.61, 14.96], [0.28, 10.89, 15.03], [-3.22, 7.45, 15.29], [3.22, 11.03, 16.23], [-0.28, 7.59, 16.48], [0.99, 14.87, 16.55], [5.61, 9.71, 16.69], [-2.8, 5.03, 16.77], [1.15, 9.71, 17.06], [2.82, 13.32, 17.17], [4.34, 10.48, 17.31], [0.58, 16.22, 17.39], [-0.94, 3.7, 17.53], [-2.6, 7.3, 17.64], [0.95, 11.99, 17.93], [-5.65, 7.31, 18.01], [4.74, 11.83, 18.14], [-4.03, 9.42, 18.21], [-0.53, 5.98, 18.47], [-6.97, 9.56, 19.41], [-3.31, 6.07, 19.65], [2.75, 13.45, 19.77], [-1.84, 8.28, 19.92], [-0.95, 3.55, 19.98], [-4.84, 8.29, 20.24], [0.92, 11.89, 20.34], [-0.58, 9.06, 20.52], [3.3, 14.76, 20.57], [4.64, 11.87, 20.7], [-0.98, 5.77, 20.78], [2.77, 10.57, 21.15], [2.14, 15.67, 21.22], [6.42, 10.31, 21.25], [0.31, 17.68, 21.44], [-3.17, 4.44, 21.68], [-4.06, 8.27, 22.63], [0.02, 4.61, 22.96], [1.04, 11.96, 22.93], [-1.8, 6.6, 22.89], [4.75, 11.71, 23.31], [1.33, 16.33, 23.38], [2.75, 10.46, 23.75], [-2.99, 7.46, 23.54], [0.59, 13.33, 23.66], [6.44, 10.06, 23.73], [-2.63, 4.37, 24.02], [-6.63, 8.8, 24.32], [1.74, 14.09, 24.53], [-2.24, 8.49, 24.55], [-3.9, 6.39, 24.37], [-0.55, 3.3, 25.07], [3.04, 14.9, 38.07], [3.01, 12.34, 37.94], [-1.98, 3.32, 37.46], [-1.93, 5.79, 36.37], [1.83, 11.34, 36.01], [3.12, 13.56, 35.7], [-1.96, 3.32, 34.48], [-0.62, 5.56, 34.15], [3.14, 11.11, 33.78], [3.17, 13.6, 32.6], [-1.82, 4.63, 32.25], [5.74, 11.73, 31.9], [3.17, 11.12, 30.7], [4.47, 13.4, 30.33], [-0.54, 4.43, 30.02], [5.78, 11.74, 28.82], [3.24, 12.46, 28.47], [-2.94, 5.03, 27.98], [-0.49, 4.43, 26.93], [2.0, 11.46, 26.58], [4.49, 12.02, 26.51], [6.79, 10.06, 38.07], [-0.74, 17.18, 37.94], [-5.73, 8.16, 37.46], [-5.68, 10.63, 36.37], [-1.92, 16.18, 36.01], [-0.63, 18.4, 35.7], [-5.71, 8.16, 34.48], [-4.37, 10.4, 34.15], [-0.61, 15.95, 33.78], [-0.58, 18.44, 32.6], [-5.57, 9.47, 32.25], [1.99, 16.57, 31.9], [-0.57, 16.0, 30.7], [0.74, 18.23, 30.35], [-4.26, 9.24, 30.04], [2.04, 16.62, 28.7], [-0.46, 17.34, 28.42], [-6.69, 9.97, 28.2], [-4.23, 9.44, 27.15], [-1.42, 16.18, 26.5], [0.79, 17.8, 26.19], [-3.21, 10.06, 38.07], [-3.24, 7.5, 37.94], [-0.73, 8.16, 37.46], [-0.68, 10.63, 36.37], [-4.42, 6.5, 36.01], [-3.13, 8.72, 35.7], [-0.71, 8.16, 34.48], [0.63, 10.4, 34.15], [-3.11, 6.27, 33.78], [-3.08, 8.76, 32.6], [-0.57, 9.47, 32.25], [-0.51, 6.89, 31.9], [-3.09, 6.29, 30.65], [-1.77, 8.54, 30.32], [0.75, 9.25, 30.01], [-0.47, 6.91, 28.82], [-2.97, 7.62, 28.38], [-1.52, 9.88, 28.05], [0.85, 9.15, 26.6], [-4.38, 6.83, 26.39], [-1.66, 7.53, 26.33], [0.54, 5.22, 38.07], [0.51, 2.66, 37.94], [-4.48, 13.0, 37.46], [3.07, 5.79, 36.37], [-0.67, 1.66, 36.01], [0.62, 3.88, 35.7], [-4.46, 13.0, 34.48], [-3.12, 15.24, 34.15], [0.64, 1.43, 33.78], [0.67, 3.92, 32.6], [3.18, 4.63, 32.25], [-4.26, 11.73, 31.9], [0.65, 1.46, 30.71], [1.96, 3.72, 30.38], [-3.0, 14.13, 30.09], [-4.21, 11.77, 28.91], [0.76, 2.81, 28.43], [2.08, 5.05, 28.2], [-2.96, 14.16, 27.24], [-0.43, 1.67, 26.46], [-5.24, 12.5, 26.4], [-1.96, 14.9, 38.07], [-1.99, 12.34, 37.94], [0.52, 13.0, 37.46], [0.57, 15.47, 36.37], [-3.17, 11.34, 36.01], [-1.88, 13.56, 35.7], [0.54, 13.0, 34.48], [1.88, 15.24, 34.15], [-1.86, 11.11, 33.78], [-1.83, 13.6, 32.6], [0.68, 14.31, 32.25], [0.74, 11.73, 31.9], [-1.83, 11.11, 30.72], [-0.5, 13.39, 30.38], [2.01, 14.14, 30.0], [0.82, 11.73, 28.87], [-1.71, 12.44, 28.55], [-0.3, 14.74, 28.18], [2.0, 14.05, 26.73], [-2.95, 11.6, 26.57], [-0.48, 12.43, 26.47], [1.79, 10.06, 38.07], [1.76, 7.5, 37.94], [4.27, 8.16, 37.46], [4.32, 10.63, 36.37], [0.58, 6.5, 36.01], [1.87, 8.72, 35.7], [4.29, 8.16, 34.48], [5.63, 10.4, 34.15], [1.89, 6.27, 33.78], [1.92, 8.76, 32.6], [4.43, 9.47, 32.25], [4.49, 6.89, 31.9], [1.9, 6.31, 30.71], [3.23, 8.53, 30.35], [5.74, 9.24, 30.02], [4.55, 6.91, 28.81], [2.0, 7.61, 28.42], [3.35, 9.8, 28.11], [5.64, 9.1, 26.86], [0.74, 6.58, 26.55], [3.29, 7.17, 26.34]], "relaxed_positions_A": [[0.63, 5.78, 6.73], [-3.57, 12.01, 7.0], [2.77, 9.48, 7.16], [-1.84, 14.14, 7.28], [6.58, 9.47, 7.38], [2.7, 4.43, 7.57], [0.91, 8.07, 7.65], [-0.51, 14.91, 7.77], [-4.39, 10.9, 7.86], [4.74, 8.19, 8.06], [-1.31, 11.77, 8.05], [2.89, 6.65, 8.35], [-5.67, 11.68, 8.46], [-0.93, 16.27, 8.62], [0.35, 4.16, 8.68], [-3.24, 10.45, 8.98], [3.22, 4.27, 9.85], [-0.32, 10.56, 10.15], [0.99, 8.15, 10.15], [-1.89, 12.68, 10.32], [4.7, 7.98, 10.41], [1.1, 2.95, 10.66], [2.81, 6.58, 10.79], [-3.17, 13.41, 10.94], [0.56, 9.49, 11.01], [-0.93, 16.3, 11.15], [-2.6, 10.26, 11.28], [0.97, 5.25, 11.56], [-5.66, 10.23, 11.65], [-2.76, 14.76, 11.77], [-4.03, 12.35, 11.84], [-0.53, 18.6, 12.1], [0.53, 2.81, 13.04], [4.03, 9.06, 13.3], [2.76, 6.65, 13.37], [-1.86, 11.17, 13.5], [-0.95, 16.17, 13.59], [-4.91, 11.18, 13.87], [0.94, 5.1, 13.99], [-0.58, 11.94, 14.12], [3.17, 8.0, 14.21], [-2.82, 14.84, 14.34], [6.35, 8.77, 14.45], [2.8, 3.77, 14.74], [1.89, 8.77, 14.82], [-0.99, 13.29, 14.96], [0.28, 1.21, 15.03], [4.28, 7.45, 15.29], [-4.28, 11.03, 16.23], [-0.28, 17.27, 16.48], [0.99, 5.19, 16.55], [-1.89, 9.71, 16.69], [-2.8, 14.71, 16.77], [-6.35, 9.71, 17.06], [2.82, 3.64, 17.17], [-3.17, 10.48, 17.31], [0.58, 6.54, 17.39], [-0.94, 13.38, 17.53], [4.91, 7.3, 17.64], [0.95, 2.31, 17.93], [1.86, 7.31, 18.01], [-2.76, 11.83, 18.14], [3.47, 9.42, 18.21], [-0.53, 15.67, 18.47], [0.53, 9.56, 19.41], [3.98, 6.13, 19.68], [2.66, 3.75, 19.75], [5.68, 8.17, 19.84], [-1.01, 13.25, 19.95], [2.56, 8.3, 20.28], [0.88, 2.13, 20.36], [6.93, 8.96, 20.46], [3.07, 5.11, 20.58], [-2.88, 11.92, 20.69], [-1.24, 15.53, 20.82], [-4.79, 10.54, 21.16], [1.81, 5.92, 21.16], [-1.01, 10.43, 21.32], [0.27, 8.08, 21.5], [-3.34, 14.22, 21.68], [3.14, 8.28, 22.65], [-0.06, 14.44, 22.65], [0.6, 1.95, 23.0], [-1.97, 16.65, 22.93], [-2.92, 11.7, 23.05], [0.95, 6.91, 23.59], [-4.8, 10.42, 23.62], [4.21, 7.53, 23.61], [0.6, 3.36, 23.83], [-1.06, 10.46, 23.91], [-2.93, 13.92, 24.07], [0.82, 9.14, 24.54], [2.14, 3.41, 24.4], [4.51, 8.63, 24.82], [3.27, 6.37, 24.31], [-0.73, 12.84, 24.52], [0.63, 15.47, 6.73], [3.93, 12.01, 7.0], [-4.74, 9.48, 7.16], [-1.84, 4.46, 7.28], [-0.92, 9.47, 7.38], [2.7, 14.11, 7.57], [0.91, 17.75, 7.65], [-0.51, 5.23, 7.77], [3.11, 10.9, 7.86], [-2.77, 8.19, 8.06], [-1.31, 2.09, 8.05], [-4.62, 6.65, 8.35], [1.83, 11.68, 8.46], [-0.93, 6.59, 8.62], [0.35, 13.84, 8.68], [4.26, 10.45, 8.98], [3.22, 13.95, 9.85], [-0.32, 0.87, 10.15], [0.99, 17.84, 10.15], [-1.89, 2.99, 10.32], [-2.8, 7.98, 10.41], [1.1, 12.64, 10.66], [-4.69, 6.58, 10.79], [4.33, 13.41, 10.94], [-6.94, 9.49, 11.01], [-0.93, 6.62, 11.15], [4.9, 10.26, 11.28], [0.97, 14.93, 11.56], [1.84, 10.23, 11.65], [-2.76, 5.08, 11.77], [3.47, 12.35, 11.84], [-0.53, 8.92, 12.1], [0.53, 12.5, 13.04], [-3.47, 9.06, 13.3], [-4.74, 6.65, 13.37], [5.65, 11.17, 13.5], [-0.95, 6.49, 13.59], [2.6, 11.18, 13.87], [0.94, 14.78, 13.99], [-0.58, 2.26, 14.12], [-4.34, 8.0, 14.21], [-2.82, 5.16, 14.34], [-1.15, 8.77, 14.45], [2.8, 13.45, 14.74], [-5.61, 8.77, 14.82], [-0.99, 3.61, 14.96], [0.28, 10.89, 15.03], [-3.22, 7.45, 15.29], [3.22, 11.03, 16.23], [-0.28, 7.59, 16.48], [0.99, 14.87, 16.55], [5.61, 9.71, 16.69], [-2.8, 5.03, 16.77], [1.15, 9.71, 17.06], [2.82, 13.32, 17.17], [4.34, 10.48, 17.31], [0.58, 16.22, 17.39], [-0.94, 3.7, 17.53], [-2.6, 7.3, 17.64], [0.95, 11.99, 17.93], [-5.65, 7.31, 18.01], [4.74, 11.83, 18.14], [-4.03, 9.42, 18.21], [-0.53, 5.98, 18.47], [-6.97, 9.56, 19.41], [-3.31, 6.07, 19.64], [2.75, 13.45, 19.76], [-1.85, 8.28, 19.9], [-0.95, 3.55, 19.96], [-4.85, 8.28, 20.26], [0.92, 11.88, 20.36], [-0.6, 9.06, 20.51], [3.29, 14.77, 20.57], [4.64, 11.88, 20.74], [-0.98, 5.78, 20.8], [2.77, 10.58, 21.12], [2.12, 15.67, 21.2], [6.41, 10.29, 21.25], [0.31, 17.66, 21.43], [-3.17, 4.46, 21.68], [-4.03, 8.25, 22.62], [0.03, 4.57, 22.94], [1.05, 12.0, 22.91], [-1.75, 6.61, 22.91], [4.75, 11.69, 23.27], [1.37, 16.32, 23.4], [2.74, 10.48, 23.77], [-2.97, 7.44, 23.55], [0.56, 13.34, 23.66], [6.44, 9.98, 23.73], [-2.57, 4.33, 24.04], [-6.59, 8.78, 24.31], [1.68, 14.11, 24.57], [-2.28, 8.5, 24.59], [-3.87, 6.35, 24.35], [-0.45, 3.3, 25.11], [3.01, 14.88, 38.14], [2.98, 12.32, 38.0], [-2.01, 3.3, 37.52], [-1.96, 5.78, 36.44], [1.8, 11.32, 36.08], [3.09, 13.54, 35.76], [-1.99, 3.3, 34.54], [-0.65, 5.54, 34.21], [3.11, 11.09, 33.84], [3.14, 13.59, 32.66], [-1.85, 4.61, 32.32], [5.71, 11.71, 31.97], [3.16, 11.14, 30.74], [4.46, 13.4, 30.38], [-0.56, 4.43, 30.07], [5.79, 11.76, 28.85], [3.22, 12.49, 28.53], [-2.94, 5.03, 28.03], [-0.49, 4.47, 26.96], [2.01, 11.48, 26.62], [4.44, 12.02, 26.59], [6.76, 10.04, 38.14], [-0.77, 17.16, 38.0], [-5.76, 8.14, 37.52], [-5.71, 10.62, 36.44], [-1.95, 16.16, 36.08], [-0.66, 18.38, 35.76], [-5.74, 8.14, 34.54], [-4.4, 10.38, 34.21], [-0.64, 15.93, 33.84], [-0.61, 18.43, 32.66], [-5.6, 9.45, 32.32], [1.96, 16.55, 31.97], [-0.58, 15.99, 30.77], [0.73, 18.23, 30.4], [-4.28, 9.26, 30.09], [2.03, 16.63, 28.7], [-0.45, 17.34, 28.48], [-6.7, 10.0, 28.25], [-4.23, 9.48, 27.17], [-1.45, 16.21, 26.55], [0.78, 17.86, 26.23], [-3.24, 10.04, 38.14], [-3.27, 7.48, 38.0], [-0.76, 8.14, 37.52], [-0.71, 10.62, 36.44], [-4.45, 6.48, 36.08], [-3.16, 8.7, 35.76], [-0.74, 8.14, 34.54], [0.6, 10.38, 34.21], [-3.14, 6.25, 33.84], [-3.11, 8.74, 32.66], [-0.6, 9.45, 32.32], [-0.54, 6.87, 31.97], [-3.12, 6.29, 30.7], [-1.79, 8.55, 30.38], [0.74, 9.26, 30.06], [-0.49, 6.91, 28.87], [-2.97, 7.64, 28.45], [-1.53, 9.88, 28.1], [0.84, 9.23, 26.67], [-4.38, 6.87, 26.46], [-1.7, 7.53, 26.4], [0.51, 5.2, 38.14], [0.48, 2.64, 38.0], [-4.51, 12.98, 37.52], [3.04, 5.78, 36.44], [-0.7, 1.64, 36.08], [0.59, 3.86, 35.76], [-4.49, 12.98, 34.54], [-3.15, 15.22, 34.21], [0.61, 1.41, 33.84], [0.64, 3.9, 32.66], [3.15, 4.61, 32.32], [-4.29, 11.71, 31.97], [0.63, 1.48, 30.79], [1.94, 3.71, 30.44], [-3.01, 14.14, 30.14], [-4.22, 11.78, 28.96], [0.76, 2.85, 28.48], [2.07, 5.08, 28.28], [-2.96, 14.2, 27.26], [-0.43, 1.68, 26.51], [-5.24, 12.53, 26.44], [-1.99, 14.88, 38.14], [-2.02, 12.32, 38.0], [0.49, 12.98, 37.52], [0.54, 15.46, 36.44], [-3.2, 11.32, 36.08], [-1.91, 13.54, 35.76], [0.51, 12.98, 34.54], [1.85, 15.22, 34.21], [-1.89, 11.09, 33.84], [-1.86, 13.59, 32.66], [0.65, 14.29, 32.32], [0.71, 11.71, 31.97], [-1.82, 11.11, 30.77], [-0.51, 13.4, 30.42], [1.99, 14.16, 30.04], [0.79, 11.74, 28.9], [-1.73, 12.45, 28.61], [-0.32, 14.76, 28.22], [1.97, 14.07, 26.71], [-2.94, 11.63, 26.61], [-0.53, 12.48, 26.51], [1.76, 10.04, 38.14], [1.73, 7.48, 38.0], [4.24, 8.14, 37.52], [4.29, 10.62, 36.44], [0.55, 6.48, 36.08], [1.84, 8.7, 35.76], [4.26, 8.14, 34.54], [5.6, 10.38, 34.21], [1.86, 6.25, 33.84], [1.89, 8.74, 32.66], [4.4, 9.45, 32.32], [4.46, 6.87, 31.97], [1.89, 6.33, 30.79], [3.22, 8.54, 30.41], [5.75, 9.26, 30.06], [4.55, 6.94, 28.84], [1.99, 7.64, 28.48], [3.36, 9.8, 28.16], [5.65, 9.14, 26.92], [0.76, 6.61, 26.59], [3.26, 7.11, 26.36]], "largest_force_eV_per_A": 0.041}, "run_times": ["structure search with the learned potential PET-MAD and D3 (318 atoms): 1,458 s on 16 vCPUs (Intel Xeon).", "r²SCAN+rVV10 potentials and edges of a bulk crystal in our DFT code (32 atoms): 19 s on 16 vCPUs (Intel Xeon).", "HSE06 band edges of a bulk crystal in our DFT code (32 atoms): 12 s on 60 vCPUs (AMD EPYC).", "r²SCAN+rVV10 relaxation of a slab in our DFT code, 7 runs (126 to 318 atoms): 264 to 3,730 s each on 16 vCPUs (AMD EPYC, Intel Xeon).", "r²SCAN+rVV10 single point of a slab in our DFT code, 7 runs (126 to 318 atoms): 131 to 800 s each on 16 vCPUs (Intel Xeon)."]}